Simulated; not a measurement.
{"series": "Adsorption of MoO2Cl2 on monoclinic HfO₂(-111), beyond DFT", "what_changes": "how the surface is ended", "about": "These values are gathered from the members' own records, and the series may have further members that aren't given here. A pair of members is compared in the methods that have both. The methods disagree on it if two put it in opposite orders, each by more than any stated margin, and it's otherwise too close to tell if one is within that margin. Signs are counted likewise. A percentage is null where the mean size is within the margin. Agreement between methods doesn't show that they're right.", "quantities": [{"quantity": "adsorption energy, in eV", "methods_and_checks": ["Plane-wave PAW DFT, with one adsorbate in a periodic slab's cell. A learned potential proposed the poses, r²SCAN+rVV10 relaxed the best, and the other functionals took its lowest structure, which they relaxed again on metals and left as it was elsewhere, so another form may be lower in them. Each value is for the lowest structure found in which the adsorbate stays whole, counted from the clean slab and the free adsorbate, and is negative for binding. A member that reacted in every start, or in effect in its lowest structure, is missing. Reactions weren't searched for and no barrier was calculated, so a member with no remark on a lower product may be only metastable too. Members can also differ in their cell, as each one's coverage shows, and unlike surfaces in their slab's thickness and in how fully they're ended. The methods beyond DFT are single points on r²SCAN+rVV10's structures. The RPA takes the whole slab and PBEsol's orbitals, and rSE adds renormalised single excitations. A CCSD(T)-corrected value is RPA+rSE's on the slab, or failing that r²SCAN+rVV10's, plus CCSD(T)'s difference from it on a capped cluster."], "members": [{"member": "bare monoclinic HfO₂(-111)", "note": "0.8 per nm²; Mo bonded to the surface's O at 1.86 Å; in r²SCAN+rVV10 its class is unchecked against measurements; in RPA+rSE its class is unchecked against measurements", "RPA+rSE": -3.25, "RPA": -2.79, "r²SCAN+rVV10": -3.07, "rev-vdW-DF2": -2.51, "RPBE-D3": -2.04, "HSE06-D3": -3.12, "ωB97M-V": -3.1}, {"member": "chlorinated monoclinic HfO₂(-111), with 2.3 terminal Cl and 6.9 bridging Cl per nm²", "note": "0.8 per nm²; no bond to the surface; in r²SCAN+rVV10 its class is unchecked against measurements; in RPA+rSE its class is unchecked against measurements", "RPA+rSE": -0.5, "RPA": -0.4, "r²SCAN+rVV10": -0.48, "rev-vdW-DF2": -0.38, "RPBE-D3": -0.46, "HSE06-D3": -0.67, "ωB97M-V": -0.52}, {"member": "fluorinated monoclinic HfO₂(-111), with 18.3 F per nm²", "note": "0.8 per nm²; O bonded to the surface's Hf at 2.18 Å, with 1 Hf–F bond of the slab opened; counted from a metastable form of the clean slab; in r²SCAN+rVV10 its class is unchecked against measurements; in RPA+rSE its class is unchecked against measurements", "RPA+rSE": -1.14, "RPA": -0.91, "r²SCAN+rVV10": -1.11, "rev-vdW-DF2": -0.8, "RPBE-D3": -0.65, "HSE06-D3": -1.22, "ωB97M-V": -1.05}, {"member": "hydroxylated monoclinic HfO₂(-111), with 2.3 terminal OH and 2.3 bridging OH per nm²", "note": "0.8 per nm²; O bonded to the surface's Hf at 2.17 Å; in r²SCAN+rVV10 its class is unchecked against measurements; in RPA+rSE its class is unchecked against measurements", "RPA+rSE": -2.51, "RPA": -2.16, "r²SCAN+rVV10": -2.41, "rev-vdW-DF2": -1.9, "RPBE-D3": -1.52, "HSE06-D3": -2.44, "ωB97M-V": -2.41}, {"member": "hydroxylated monoclinic HfO₂(-111), with 2.3 terminal OH, 2.3 bridging OH and 2.3 H₂O per nm²", "note": "0.8 per nm²; O bonded to the surface's Hf at 2.19 Å, hydrogen-bonded, with 1 O–H bond of the slab opened; in r²SCAN+rVV10 its class is unchecked against measurements; in RPA+rSE its class is unchecked against measurements", "RPA+rSE": -2.48, "RPA": -1.89, "r²SCAN+rVV10": -2.31, "rev-vdW-DF2": -1.79, "RPBE-D3": -1.43, "HSE06-D3": -2.26, "ωB97M-V": -2.26}], "agreement": {"margin": 0.05, "all methods": {"on_each_member's_sign": {"agree": 5, "disagree": 0}, "on_each_pair's_order": {"agree": 9, "disagree": 0, "too_close_to_tell": 1}}, "RPA against RPA+rSE": {"on_each_member's_sign": {"agree": 5, "disagree": 0}, "on_each_pair's_order": {"agree": 9, "disagree": 0, "too_close_to_tell": 1}, "mean_difference": 0.346, "mean_absolute_difference_as_percent_of_the_mean_size": 17.5, "mean_absolute_difference_in_changes_between_members_as_percent_of_their_mean_size": 17.6}, "r²SCAN+rVV10 against RPA+rSE": {"on_each_member's_sign": {"agree": 5, "disagree": 0}, "on_each_pair's_order": {"agree": 9, "disagree": 0, "too_close_to_tell": 1}, "mean_difference": 0.1, "mean_absolute_difference_as_percent_of_the_mean_size": 5.1, "mean_absolute_difference_in_changes_between_members_as_percent_of_their_mean_size": 6.7}, "rev-vdW-DF2 against RPA+rSE": {"on_each_member's_sign": {"agree": 5, "disagree": 0}, "on_each_pair's_order": {"agree": 9, "disagree": 0, "too_close_to_tell": 1}, "mean_difference": 0.5, "mean_absolute_difference_as_percent_of_the_mean_size": 25.3, "mean_absolute_difference_in_changes_between_members_as_percent_of_their_mean_size": 23.1}, "RPBE-D3 against RPA+rSE": {"on_each_member's_sign": {"agree": 5, "disagree": 0}, "on_each_pair's_order": {"agree": 9, "disagree": 0, "too_close_to_tell": 1}, "mean_difference": 0.756, "mean_absolute_difference_as_percent_of_the_mean_size": 38.3, "mean_absolute_difference_in_changes_between_members_as_percent_of_their_mean_size": 42.2}, "HSE06-D3 against RPA+rSE": {"on_each_member's_sign": {"agree": 5, "disagree": 0}, "on_each_pair's_order": {"agree": 9, "disagree": 0, "too_close_to_tell": 1}, "mean_difference": 0.034, "mean_absolute_difference_as_percent_of_the_mean_size": 6.8, "mean_absolute_difference_in_changes_between_members_as_percent_of_their_mean_size": 14.4}, "ωB97M-V against RPA+rSE": {"on_each_member's_sign": {"agree": 5, "disagree": 0}, "on_each_pair's_order": {"agree": 9, "disagree": 0, "too_close_to_tell": 1}, "mean_difference": 0.108, "mean_absolute_difference_as_percent_of_the_mean_size": 5.9, "mean_absolute_difference_in_changes_between_members_as_percent_of_their_mean_size": 7.9}}}]}